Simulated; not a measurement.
{"formula": "Mn5Si", "space_group": "Cmmm", "property": "plasma frequency and Fermi velocity", "method": {"name": "r²SCAN", "program": "The DFT code and BoltzTraP2 26.3.1", "known_error": "In our tests on 28 metals, its plasma frequencies missed the measured ones by 13% in the median and were mostly too high, most of all in the magnets Fe and FeSn, at 1.7 and 2.6 times the measured."}, "notes": ["BoltzTraP2 interpolated the bands from 436 irreducible k-points. The sums over the Fermi surface are at 300 K, without spin–orbit coupling. The plasma frequency is Drude's, unscreened. All electrons are taken to have one mean free path λ, which isn't calculated. Correlations that make electrons heavier are left out.", "These are the figures of the magnetic order that is given, and can change much with that order.", "The remaining notes are on the crystal's structure and ground state.", "r²SCAN can give a metal moments that are too large, or that the real one lacks, and can choose the wrong order.", "r²SCAN's large moments on Mn made several metals' volumes over 5% too large in our tests."], "caution": "The crystal's structure or ground state is in some doubt; see the notes after the results.", "values": {"plasma_frequency_eV": 3.48, "rms_fermi_velocity_1e5_m_per_s": 3.53, "resistivity_times_mean_free_path_1e-16_ohm_m2": 15.3, "lowest_plasma_frequency_eV": 2.69, "highest_plasma_frequency_eV": 3.87, "resistivity_times_mean_free_path_along_best_axis_1e-16_ohm_m2": 12.7, "resistivity_times_mean_free_path_along_worst_axis_1e-16_ohm_m2": 23.5, "spin_polarisation_of_current_percent": -6}, "structure": {"cell": {"a": 3.837, "b": 10.786, "c": 3.827}, "sites": [["Mn", "2a", 0, 0, 0], ["Mn", "4i", 0, 0.3375, 0], ["Mn", "4j", 0, 0.1643, 0.5], ["Si", "2c", 0.5, 0, 0.5]], "relaxed_in": "r²SCAN", "starting_structure": "a guess, made by putting other elements into a known structure and scaling its cell"}, "ground_state": {"method": "r²SCAN", "program": "dft", "energy_above_hull_meV_per_atom": 44, "magnetic_order": "ferrimagnetic", "kind_of_order_is_decided_in_this_method": false}, "notes_on_the_results": {"notes": ["The plasma frequency is 3.87 eV along a, 3.75 along c and 2.69 along b, with a root mean square of 3.48.", "The resistivity times λ is 12.7 × 10⁻¹⁶ Ω m² along a, 13.4 along c and 23.5 along b, with a harmonic mean of 15.3.", "The mean plasma frequency is 2.38 eV for the majority spin and 2.54 eV for the minority spin, which add in squares. In these sums the two spins have 0.21 and 0.28 states per eV and atom, with root-mean-square velocities of 3.67 and 3.43 × 10⁵ m/s. With one relaxation time, the current's spin polarisation is 6%, in favour of the minority spin.", "The remaining notes are on the crystal's structure and ground state.", "The magnetic order is undecided, since most of the net moment is that of Mn spins, alone or in chains or layers, on which the other spins' couplings largely cancel, and no order was obtained that differs only in that these alternate.", "A non-collinear magnetic order, of which none was calculated, is likely to be lower.", "In its magnetic order, a distortion shifts atoms by up to 0.09 Å, which is averaged out in the structure that is given."]}, "run_times": {"this_property": ["r²SCAN single point with band energies, 3 runs (6 atoms, 1,200 k-points, spin-polarised): from 17 s (bands at 161 k-points) to 20 s (bands at 320 k-points) on 16 vCPUs (AMD EPYC), summing to 56 s.", "BoltzTraP2, band interpolation and Boltzmann transport, 2 runs (6 atoms, 9 bands): 5 s (161 irreducible k-points) and 5 s (436 irreducible k-points) on 4 vCPUs (AMD EPYC).", "Together these used 16 vCPU-minutes."]}}